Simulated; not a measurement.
{"series": "A free film of β (C2/m) Ga2O3 with (010) faces, 10 layers of cations thick, at its crystal's own lattice, with n × (HF taken up) on each face of the cell", "what_changes": "the number n", "about": "These values are gathered from the members' own records, and the series may have further members that aren't given here. A pair of members is compared in the methods that have both. The methods disagree on it if two put it in opposite orders, each by more than any stated margin, and it's otherwise too close to tell if one is within that margin. Signs are counted likewise. A percentage is null where the mean size is within the margin. Agreement between methods doesn't show that they're right.", "quantities": [{"quantity": "the mean surface energy of its two faces, against free HF at 0 K, in J/m²", "methods_and_checks": ["Single points, in VASP unless another code is named, on r²SCAN+rVV10 structures that the learned potential PET-MAD searched, at 0 K with static nuclei. One-shot HSE06 is HSE06's energy and levels on r²SCAN+rVV10's orbitals, without self-consistency. It hasn't been checked against measurements. A search with twice the effort, from another seed, found a lower form, by over 0.02 J/m², in 3 of 34 films with an ending or moved ions that keep their phase. The largest gain was 0.09 J/m², or 8% of their mean surface energy. The records give the forms so found, but a film with no such start may have missed as much."], "members": [{"member": "n = 3", "r²SCAN+rVV10": 0.34, "r²SCAN": 0.188, "PBEsol": 0.144, "LDA": 0.131}, {"member": "n = 7", "note": "It was cut through a plane of cations, which left at least one face grooved or stepped, with its outer plane only partly filled. Its layers here are equal groups of cations in order of their heights as cut, and one may span two planes. The bare film that its change counts from lies on another cut of the crystal, so that change includes rearranging the film from one cut to the other. Some of its molecules are on no cation, and its levels depend on how those are turned, so they aren't compared. Its cut leaves two unlike faces.", "r²SCAN+rVV10": -1.048, "r²SCAN": -1.104, "PBEsol": -0.997, "LDA": -1.344}], "agreement": {"margin": 0.02, "all methods": {"on_each_member's_sign": {"agree": 2, "disagree": 0}, "on_each_pair's_order": {"agree": 1, "disagree": 0}}, "r²SCAN against r²SCAN+rVV10": {"on_each_member's_sign": {"agree": 2, "disagree": 0}, "on_each_pair's_order": {"agree": 1, "disagree": 0}, "mean_difference": -0.104, "mean_absolute_difference_as_percent_of_the_mean_size": 15.0, "mean_absolute_difference_in_changes_between_members_as_percent_of_their_mean_size": 6.9}, "PBEsol against r²SCAN+rVV10": {"on_each_member's_sign": {"agree": 2, "disagree": 0}, "on_each_pair's_order": {"agree": 1, "disagree": 0}, "mean_difference": -0.0725, "mean_absolute_difference_as_percent_of_the_mean_size": 17.8, "mean_absolute_difference_in_changes_between_members_as_percent_of_their_mean_size": 17.8}, "LDA against r²SCAN+rVV10": {"on_each_member's_sign": {"agree": 2, "disagree": 0}, "on_each_pair's_order": {"agree": 1, "disagree": 0}, "mean_difference": -0.253, "mean_absolute_difference_as_percent_of_the_mean_size": 36.4, "mean_absolute_difference_in_changes_between_members_as_percent_of_their_mean_size": 6.3}}}, {"quantity": "the film's energy over the compound's usual crystal, against free HF at 0 K, in meV per cation", "methods_and_checks": ["Single points, in VASP unless another code is named, on r²SCAN+rVV10 structures that the learned potential PET-MAD searched, at 0 K with static nuclei. One-shot HSE06 is HSE06's energy and levels on r²SCAN+rVV10's orbitals, without self-consistency. It hasn't been checked against measurements. A search with twice the effort, from another seed, found a lower form, by over 0.02 J/m², in 3 of 34 films with an ending or moved ions that keep their phase. The largest gain was 0.09 J/m², or 8% of their mean surface energy. The records give the forms so found, but a film with no such start may have missed as much."], "members": [{"member": "n = 3", "r²SCAN+rVV10": 73.3, "r²SCAN": 40.5, "PBEsol": 31.1, "LDA": 28.2}, {"member": "n = 7", "note": "It was cut through a plane of cations, which left at least one face grooved or stepped, with its outer plane only partly filled. Its layers here are equal groups of cations in order of their heights as cut, and one may span two planes. The bare film that its change counts from lies on another cut of the crystal, so that change includes rearranging the film from one cut to the other. Some of its molecules are on no cation, and its levels depend on how those are turned, so they aren't compared. Its cut leaves two unlike faces.", "r²SCAN+rVV10": -226.2, "r²SCAN": -238.2, "PBEsol": -215.1, "LDA": -290.0}], "agreement": {"margin": 3.0, "all methods": {"on_each_member's_sign": {"agree": 2, "disagree": 0}, "on_each_pair's_order": {"agree": 1, "disagree": 0}}, "r²SCAN against r²SCAN+rVV10": {"on_each_member's_sign": {"agree": 2, "disagree": 0}, "on_each_pair's_order": {"agree": 1, "disagree": 0}, "mean_difference": -22.4, "mean_absolute_difference_as_percent_of_the_mean_size": 15.0, "mean_absolute_difference_in_changes_between_members_as_percent_of_their_mean_size": 6.9}, "PBEsol against r²SCAN+rVV10": {"on_each_member's_sign": {"agree": 2, "disagree": 0}, "on_each_pair's_order": {"agree": 1, "disagree": 0}, "mean_difference": -15.6, "mean_absolute_difference_as_percent_of_the_mean_size": 17.8, "mean_absolute_difference_in_changes_between_members_as_percent_of_their_mean_size": 17.8}, "LDA against r²SCAN+rVV10": {"on_each_member's_sign": {"agree": 2, "disagree": 0}, "on_each_pair's_order": {"agree": 1, "disagree": 0}, "mean_difference": -54.5, "mean_absolute_difference_as_percent_of_the_mean_size": 36.4, "mean_absolute_difference_in_changes_between_members_as_percent_of_their_mean_size": 6.2}}}, {"quantity": "the energy of the change from the bare film, against free HF at 0 K, in eV for each (HF taken up)", "methods_and_checks": ["Single points, in VASP unless another code is named, on r²SCAN+rVV10 structures that the learned potential PET-MAD searched, at 0 K with static nuclei. One-shot HSE06 is HSE06's energy and levels on r²SCAN+rVV10's orbitals, without self-consistency. It hasn't been checked against measurements. A search with twice the effort, from another seed, found a lower form, by over 0.02 J/m², in 3 of 34 films with an ending or moved ions that keep their phase. The largest gain was 0.09 J/m², or 8% of their mean surface energy. The records give the forms so found, but a film with no such start may have missed as much."], "members": [{"member": "n = 3", "r²SCAN+rVV10": -2.073, "r²SCAN": -1.928, "PBEsol": -1.751, "LDA": -2.139}, {"member": "n = 7", "note": "It was cut through a plane of cations, which left at least one face grooved or stepped, with its outer plane only partly filled. Its layers here are equal groups of cations in order of their heights as cut, and one may span two planes. The bare film that its change counts from lies on another cut of the crystal, so that change includes rearranging the film from one cut to the other. Some of its molecules are on no cation, and its levels depend on how those are turned, so they aren't compared. Its cut leaves two unlike faces.", "r²SCAN+rVV10": -1.744, "r²SCAN": -1.622, "PBEsol": -1.454, "LDA": -1.826}], "agreement": {"margin": 0.03, "all methods": {"on_each_member's_sign": {"agree": 2, "disagree": 0}, "on_each_pair's_order": {"agree": 1, "disagree": 0}}, "r²SCAN against r²SCAN+rVV10": {"on_each_member's_sign": {"agree": 2, "disagree": 0}, "on_each_pair's_order": {"agree": 1, "disagree": 0}, "mean_difference": 0.133, "mean_absolute_difference_as_percent_of_the_mean_size": 7.0, "mean_absolute_difference_in_changes_between_members_as_percent_of_their_mean_size": 7.0}, "PBEsol against r²SCAN+rVV10": {"on_each_member's_sign": {"agree": 2, "disagree": 0}, "on_each_pair's_order": {"agree": 1, "disagree": 0}, "mean_difference": 0.306, "mean_absolute_difference_as_percent_of_the_mean_size": 16.0, "mean_absolute_difference_in_changes_between_members_as_percent_of_their_mean_size": 9.7}, "LDA against r²SCAN+rVV10": {"on_each_member's_sign": {"agree": 2, "disagree": 0}, "on_each_pair's_order": {"agree": 1, "disagree": 0}, "mean_difference": -0.074, "mean_absolute_difference_as_percent_of_the_mean_size": 3.9, "mean_absolute_difference_in_changes_between_members_as_percent_of_their_mean_size": 4.9}}}, {"quantity": "the mean surface stress, in N/m", "methods_and_checks": ["Single points, in VASP unless another code is named, on r²SCAN+rVV10 structures that the learned potential PET-MAD searched, at 0 K with static nuclei. One-shot HSE06 is HSE06's energy and levels on r²SCAN+rVV10's orbitals, without self-consistency. It hasn't been checked against measurements. A search with twice the effort, from another seed, found a lower form, by over 0.02 J/m², in 3 of 34 films with an ending or moved ions that keep their phase. The largest gain was 0.09 J/m², or 8% of their mean surface energy. The records give the forms so found, but a film with no such start may have missed as much."], "members": [{"member": "n = 3", "r²SCAN+rVV10": -0.23}, {"member": "n = 7", "note": "It was cut through a plane of cations, which left at least one face grooved or stepped, with its outer plane only partly filled. Its layers here are equal groups of cations in order of their heights as cut, and one may span two planes. The bare film that its change counts from lies on another cut of the crystal, so that change includes rearranging the film from one cut to the other. Some of its molecules are on no cation, and its levels depend on how those are turned, so they aren't compared. Its cut leaves two unlike faces.", "r²SCAN+rVV10": -0.43}]}]}